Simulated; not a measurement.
{"material": "Cmce Ta₃I₇(110) on I4₁/amd NbBO₄(100)", "family": "junctions of semiconductors and insulators", "design": {"substrate": "NbBO4", "film": "Ta3I7", "fit": 1}, "method": "One abrupt interface between two stoichiometric slabs in vacuum, at 0 K, with the film strained to the substrate. Indices are on the axes of each space group's standard setting. Each crystal was relaxed beforehand in r²SCAN+rVV10 in VASP. The learned potential PET-MAD ranked its faces and endings, and with D3 chose the arrangement, and but for magnetic metals and some other magnets set the film's thinning and inner displacements and each slab's far face, which DFT holds as they are. r²SCAN+rVV10 in our DFT code (PAW, 480 eV, dipole correction) relaxed up to 6 Å on each side of the interface, and the same atoms of each slab alone, for up to three pairs of endings. The values are those of the pair with the highest work of separation less the cost of its two cuts, which is the potential's less what the bare slabs gain in DFT. Band edges are those of the unstrained bulk crystals in HSE06, plus any spin–orbit shift from r²SCAN in VASP, lined up by the atoms' potentials in each slab's middle, and followed to the interface along any field there.", "check_against_measurements": {"summary": "The valence offsets were compared with published measurements on 103 pairs, whatever face was measured, and the conduction offsets on 40, many of them derived from measured gaps. They were 0.91 and 0.93 eV off (root mean square). Half of the valence offsets were within 0.38 eV, but 19 missed by over 1 eV, and the worst by 3.9 eV. Sorted afterwards, those with a face that is said to be made neutral by a partly filled plane, or with a warning of a field, did no better than predicting no change, and those with a gap of over 6 eV were about 1.2 eV off. The work and the dipole are unchecked. About a fifth of the library was added after this comparison: most of its magnets, ordered alloys and semimetals, every crystal of over 24 atoms, and those with Pr, Nd or a noble gas.", "properties": {"valence offset": {"bar": "missed, with a mean error in a change of 0.92 eV, against a bar of 0.35 and 1.76 for predicting no change", "least_change_taken_as_resolved": "0.95 eV"}, "conduction offset": {"bar": "missed, with a mean error in a change of 0.70 eV, against a bar of 0.35 and 1.42 for predicting no change", "least_change_taken_as_resolved": "0.95 eV"}}}, "warnings": ["Only those faces of Ta₃I₇ that have small cells were tried, so it may have one of lower energy.", "Nothing tests how far the two crystals would react in time, or whether this interface could be grown. Other faces, endings or oxygen contents can give very different values."], "caution": "Some of these results are doubtful; see the notes after them.", "substrate": {"formula": "NbBO4", "space_group": "I4_1/amd", "lattice_lengths_A": [6.216, 6.216, 5.482], "face": "(100)", "cells_in_the_ending": 1, "outer_planes_before_relaxing": "O₂, Nb₂B₂O₄ at 1.1 Å, O₂ at 2.2 Å", "on_the_relaxed_bare_face": "each element's outermost atom lies at a depth of 0.0 Å for O, 1.0 Å for B and 1.1 Å for Nb", "hse06_gap_eV": 4.3, "r2scan_rvv10_gap_without_spin_orbit_coupling_eV": 3.18, "spin_orbit_coupling_included": true, "bare_ionisation_energy_eV": 8.83, "bare_electron_affinity_eV": 4.53}, "film": {"formula": "Ta3I7", "space_group": "Cmce", "lattice_lengths_A": [15.132, 14.595, 12.597], "face": "(110)", "cells_in_the_ending": 1, "outer_planes_before_relaxing": "I, I at 0.4 Å, I at 1.4 Å, I at 1.8 Å (the cut goes through a plane of TaI₃, and leaves it partly filled, with I)", "on_the_relaxed_bare_face": "each element's outermost atom lies at a depth of 0.0 Å for I and 2.2 Å for Ta", "note": "The lattice lengths are the unstrained crystal's, and the bare levels the strained film's.", "hse06_gap_eV": 1.24, "r2scan_rvv10_gap_without_spin_orbit_coupling_eV": 0.93, "spin_orbit_coupling_included": true, "bare_ionisation_energy_eV": 5.78, "bare_electron_affinity_eV": 4.54}, "fit": "1 cell of Ta₃I₇(110) on 4 of NbBO₄(100), with [1-10] along [001], in 136.3 Å² and 388 atoms; the film is strained by +4.3% and −1.3% in the plane and −0.8% along its normal", "values": {"valence_offset_eV": 2.61, "conduction_offset_eV": -0.45, "work_of_separation_J_per_m2": 0.18, "shortest_distance_across_A": 2.81, "interface_dipole_eV": -0.44, "alignment": "straddling (type I), with the lower conduction edge in Ta₃I₇ and the higher valence edge in Ta₃I₇"}, "standard_errors": {"work_of_separation_J_per_m2": 0.01, "valence_offset_eV": 0.28, "conduction_offset_eV": 0.28, "interface_dipole_eV": 0.01, "shortest_distance_across_A": 0.15}, "definitions": {"valence_offset_eV": "The film's valence edge less the substrate's.", "conduction_offset_eV": "The film's conduction edge less the substrate's.", "work_of_separation_J_per_m2": "The energy to part the interface into two relaxed slabs, with the film still strained.", "shortest_distance_across_A": "The shortest distance between an atom of the substrate and one of the film.", "interface_dipole_eV": "How far joining raises the film's levels against the substrate's, from where a common vacuum level puts them.", "standard_errors": "Rough allowances for tied endings, a field in a slab, charge in r²SCAN's bands or a semimetal's gap on the k-mesh. They aren't statistical, and leave out the method's own error."}, "search": ["the learned potential PET-MAD, with D3's dispersion, relaxed 32 placings of 2 pairs of endings, and has a work of separation of 0.13 J/m² for this one", "NbBO₄ ends, before relaxing and in one cell of its face, in O₂, Nb₂B₂O₄ at 1.1 Å, O₂ at 2.2 Å", "Ta₃I₇ ends, before relaxing and in one cell of its face, in I, I at 0.4 Å, I at 1.4 Å, I at 1.8 Å (the cut goes through a plane of TaI₃, and leaves it partly filled, with I)"], "other_endings": ["in the same DFT with Ta₃I₇ ending in I, I at 1.0 Å, I at 1.4 Å, TaI at 2.2 Å (the cut goes through a plane of TaI₂, and leaves it partly filled, with I), which ranks 0.01 J/m² behind: valence offset +3.17 eV, conduction offset +0.11 eV, dipole −0.46 eV and work of separation 0.15 J/m², with a bare ionisation energy of 5.20 eV for Ta₃I₇ and I–O nearest across (its joined cell's furthest atom, of I, moved 0.45 Å; less sure, for a slab that may have changed form)", "another pair of endings ties with the first, in this ranking or in the potential's alone, so its values could have come first"], "bonding": "shortest distance across 2.81 Å (I–O, the film's atom first); contacts within 1.17 times their covalent radii and 0.7 Å of both atoms' shortest: I–Nb 0.7 per nm² at 3.27 Å", "structure": {"cell_A": [[10.964, 0.0, 0.0], [0.0, 12.432, 0.0], [0.0, 0.0, 61.44]], "symbols": "O O Nb Nb B B O O O O O O O O Nb Nb B B O O O O O O O O Nb Nb B B O O O O O O O O Nb Nb B B O O O O O O O O Nb Nb B B O O O O O O O O Nb Nb B B O O O O O O O O Nb Nb B B O O O O O O O O Nb Nb B B O O O O O O O O Nb Nb B B O O O O O O O O Nb Nb B B O O O O O O O O Nb Nb B B O O O O O O O O Nb Nb B B O O O O O O O O Nb Nb B B O O O O O O O O Nb Nb B B O O O O O O O O Nb Nb B B O O O O O O O O Nb Nb B B O O O O O O O O Nb Nb B B O O O O O O O O Nb Nb B B O O O O O O O O Nb Nb B B O O O O O O O O Nb Nb B B O O O O O O O O Nb Nb B B O O O O O O O O Nb Nb B B O O O O O O O O Nb Nb B B O O O O O O O O Nb Nb B B O O O O O O I I I I Ta I I Ta Ta I I Ta Ta I I I I Ta I I I I Ta I I I I Ta Ta I I Ta Ta I I I I Ta I I I I Ta I I I I Ta Ta I I Ta Ta I I I I Ta I I I I Ta I I I I Ta Ta I I Ta Ta I I I I Ta I I I I Ta I I I I Ta Ta I I Ta Ta I I Ta I I I I", "substrate_atoms": 288, "positions_from_the_learned_potential_A": [[4.4, 3.11, 6.51], [5.2, 0.0, 6.51], [1.28, 12.43, 7.64], [2.83, 3.11, 7.64], [10.94, 3.1, 7.48], [4.13, 12.43, 7.48], [0.99, 2.02, 7.46], [3.12, 1.08, 7.46], [0.99, 4.19, 7.46], [3.12, 5.13, 7.46], [5.02, 12.43, 8.74], [4.58, 3.11, 8.74], [1.77, 12.43, 9.6], [2.35, 3.11, 9.6], [4.12, 3.11, 10.72], [10.95, 0.0, 10.72], [2.74, 12.43, 10.72], [1.38, 3.11, 10.72], [3.69, 5.1, 10.72], [0.42, 4.22, 10.72], [3.69, 1.11, 10.72], [0.42, 2.0, 10.72], [2.33, 3.11, 11.83], [1.78, 0.0, 11.83], [4.52, 3.11, 12.71], [5.07, 0.0, 12.71], [1.37, 0.0, 13.82], [2.74, 3.11, 13.82], [0.0, 3.11, 13.82], [4.11, 0.0, 13.82], [0.96, 2.0, 13.82], [3.15, 1.11, 13.82], [0.96, 4.22, 13.82], [3.15, 5.11, 13.82], [5.07, 0.0, 14.93], [4.52, 3.11, 14.93], [1.78, 0.0, 15.82], [2.33, 3.11, 15.82], [4.11, 3.11, 16.93], [0.0, 0.0, 16.93], [2.74, 0.0, 16.93], [1.37, 3.11, 16.93], [3.7, 5.11, 16.93], [0.41, 4.22, 16.93], [3.7, 1.11, 16.93], [0.41, 2.0, 16.93], [2.33, 3.11, 18.04], [1.78, 0.0, 18.04], [4.52, 3.11, 18.93], [5.07, 0.0, 18.93], [1.39, 0.0, 20.04], [2.73, 3.11, 20.04], [10.96, 3.1, 20.03], [4.12, 0.0, 20.03], [0.95, 1.99, 20.03], [3.17, 1.11, 20.03], [0.94, 4.22, 20.04], [3.16, 5.11, 20.04], [5.09, 0.0, 21.16], [4.51, 3.1, 21.16], [1.84, 0.0, 22.01], [2.28, 3.1, 22.01], [4.03, 3.11, 23.11], [0.08, 0.0, 23.11], [2.72, 12.43, 23.27], [1.4, 3.11, 23.26], [3.74, 5.13, 23.26], [0.39, 4.2, 23.26], [3.73, 1.09, 23.3], [0.38, 2.02, 23.3], [2.46, 3.12, 24.24], [1.73, 6.22, 24.26], [4.4, 9.32, 6.51], [5.2, 6.22, 6.51], [1.28, 6.21, 7.64], [2.83, 9.32, 7.64], [10.94, 9.32, 7.48], [4.13, 6.21, 7.48], [0.99, 8.24, 7.46], [3.12, 7.3, 7.46], [0.99, 10.41, 7.46], [3.12, 11.34, 7.46], [5.02, 6.21, 8.74], [4.58, 9.32, 8.74], [1.77, 6.21, 9.6], [2.35, 9.33, 9.6], [4.12, 9.32, 10.72], [10.95, 6.22, 10.72], [2.74, 6.22, 10.72], [1.38, 9.32, 10.72], [3.69, 11.32, 10.72], [0.42, 10.44, 10.72], [3.69, 7.33, 10.72], [0.42, 8.21, 10.72], [2.33, 9.32, 11.83], [1.78, 6.22, 11.83], [4.52, 9.32, 12.71], [5.07, 6.22, 12.71], [1.37, 6.22, 13.82], [2.74, 9.32, 13.82], [0.0, 9.32, 13.82], [4.11, 6.22, 13.82], [0.96, 8.21, 13.82], [3.15, 7.33, 13.82], [0.96, 10.44, 13.82], [3.15, 11.32, 13.82], [5.07, 6.22, 14.93], [4.52, 9.32, 14.93], [1.78, 6.22, 15.82], [2.33, 9.32, 15.82], [4.11, 9.32, 16.93], [0.0, 6.22, 16.93], [2.74, 6.22, 16.93], [1.37, 9.32, 16.93], [3.7, 11.32, 16.93], [0.41, 10.44, 16.93], [3.7, 7.33, 16.93], [0.41, 8.21, 16.93], [2.33, 9.32, 18.04], [1.78, 6.22, 18.04], [4.52, 9.32, 18.93], [5.07, 6.22, 18.93], [1.37, 6.22, 20.06], [2.73, 9.32, 20.03], [10.96, 9.32, 20.03], [4.11, 6.22, 20.04], [0.95, 8.22, 20.02], [3.16, 7.33, 20.04], [0.95, 10.44, 20.03], [3.17, 11.32, 20.03], [5.09, 6.22, 21.15], [4.52, 9.33, 21.15], [1.83, 6.23, 22.03], [2.27, 9.32, 22.0], [4.05, 9.33, 23.09], [0.09, 6.2, 23.19], [2.73, 6.22, 23.25], [1.4, 9.33, 23.24], [3.74, 11.35, 23.29], [0.39, 10.41, 23.27], [3.75, 7.31, 23.28], [0.39, 8.24, 23.3], [2.46, 9.35, 24.21], [1.66, 12.42, 24.24], [9.88, 3.11, 6.51], [10.68, 0.0, 6.51], [6.77, 12.43, 7.64], [8.31, 3.11, 7.64], [5.46, 3.1, 7.48], [9.61, 12.43, 7.48], [6.47, 2.02, 7.46], [8.61, 1.08, 7.46], [6.47, 4.19, 7.46], [8.6, 5.13, 7.46], [10.5, 12.43, 8.74], [10.06, 3.11, 8.74], [7.25, 12.43, 9.6], [7.83, 3.11, 9.6], [9.61, 3.11, 10.72], [5.47, 0.0, 10.72], [8.22, 12.43, 10.72], [6.86, 3.11, 10.72], [9.17, 5.1, 10.72], [5.91, 4.22, 10.72], [9.17, 1.11, 10.72], [5.91, 2.0, 10.72], [7.81, 3.11, 11.83], [7.26, 0.0, 11.83], [10.01, 3.11, 12.71], [10.55, 0.0, 12.71], [6.85, 0.0, 13.82], [8.22, 3.11, 13.82], [5.48, 3.11, 13.82], [9.59, 0.0, 13.82], [6.44, 2.0, 13.82], [8.64, 1.11, 13.82], [6.44, 4.22, 13.82], [8.64, 5.11, 13.82], [10.55, 0.0, 14.93], [10.01, 3.11, 14.93], [7.26, 0.0, 15.82], [7.81, 3.11, 15.82], [9.59, 3.11, 16.93], [5.48, 0.0, 16.93], [8.22, 0.0, 16.93], [6.85, 3.11, 16.93], [9.18, 5.11, 16.93], [5.89, 4.22, 16.93], [9.18, 1.11, 16.93], [5.89, 2.0, 16.93], [7.81, 3.11, 18.04], [7.26, 0.0, 18.04], [10.01, 3.11, 18.93], [10.55, 0.0, 18.93], [6.87, 0.0, 20.04], [8.21, 3.11, 20.04], [5.48, 3.11, 20.03], [9.6, 12.43, 20.03], [6.43, 1.99, 20.03], [8.65, 1.11, 20.03], [6.43, 4.22, 20.03], [8.65, 5.1, 20.04], [10.57, 0.0, 21.16], [9.99, 3.09, 21.16], [7.33, 12.43, 22.01], [7.75, 3.09, 22.01], [9.51, 3.11, 23.12], [5.57, 0.01, 23.12], [8.21, 12.43, 23.27], [6.88, 3.11, 23.26], [9.18, 5.12, 23.18], [5.87, 4.19, 23.28], [9.21, 1.08, 23.29], [5.86, 2.02, 23.3], [7.94, 3.11, 24.24], [7.15, 6.21, 24.22], [9.88, 9.32, 6.51], [10.68, 6.22, 6.51], [6.77, 6.21, 7.64], [8.31, 9.32, 7.64], [5.46, 9.32, 7.48], [9.61, 6.21, 7.48], [6.47, 8.24, 7.46], [8.61, 7.3, 7.46], [6.47, 10.41, 7.46], [8.6, 11.34, 7.46], [10.5, 6.21, 8.74], [10.06, 9.32, 8.74], [7.25, 6.21, 9.6], [7.83, 9.33, 9.6], [9.61, 9.32, 10.72], [5.47, 6.22, 10.72], [8.22, 6.22, 10.72], [6.86, 9.32, 10.72], [9.17, 11.32, 10.72], [5.91, 10.44, 10.72], [9.17, 7.33, 10.72], [5.91, 8.21, 10.72], [7.81, 9.32, 11.83], [7.26, 6.22, 11.83], [10.01, 9.32, 12.71], [10.55, 6.22, 12.71], [6.85, 6.22, 13.82], [8.22, 9.32, 13.82], [5.48, 9.32, 13.82], [9.59, 6.22, 13.82], [6.44, 8.21, 13.82], [8.64, 7.33, 13.82], [6.44, 10.44, 13.82], [8.64, 11.32, 13.82], [10.55, 6.22, 14.93], [10.01, 9.32, 14.93], [7.26, 6.22, 15.82], [7.81, 9.32, 15.82], [9.59, 9.32, 16.93], [5.48, 6.22, 16.93], [8.22, 6.22, 16.93], [6.85, 9.32, 16.93], [9.18, 11.32, 16.93], [5.89, 10.44, 16.93], [9.18, 7.33, 16.93], [5.89, 8.21, 16.93], [7.81, 9.32, 18.04], [7.26, 6.22, 18.04], [10.01, 9.32, 18.93], [10.55, 6.22, 18.93], [6.87, 6.21, 20.03], [8.21, 9.32, 20.04], [5.48, 9.32, 20.02], [9.61, 6.22, 20.05], [6.43, 8.21, 20.02], [8.65, 7.33, 20.03], [6.43, 10.44, 20.03], [8.65, 11.32, 20.03], [10.57, 6.23, 21.17], [9.99, 9.33, 21.16], [7.31, 6.24, 21.99], [7.76, 9.33, 22.01], [9.52, 9.31, 23.11], [5.57, 6.22, 23.1], [8.2, 6.22, 23.23], [6.89, 9.33, 23.26], [9.22, 11.34, 23.3], [5.87, 10.41, 23.28], [9.21, 7.3, 23.26], [5.88, 8.24, 23.29], [7.94, 9.33, 24.24], [7.14, 12.43, 24.24], [2.3, 11.7, 54.93], [10.92, 8.75, 54.74], [3.81, 8.51, 53.72], [1.44, 5.52, 53.37], [1.52, 9.94, 52.71], [10.5, 11.9, 52.42], [8.24, 8.7, 52.12], [10.86, 7.65, 52.16], [2.55, 7.33, 51.53], [3.28, 11.61, 51.28], [9.65, 5.5, 50.79], [10.25, 9.87, 50.52], [2.04, 9.5, 49.93], [4.68, 8.33, 50.01], [7.67, 11.6, 49.89], [2.45, 5.22, 49.69], [5.39, 2.14, 49.56], [0.42, 7.22, 49.39], [0.58, 11.56, 48.68], [9.16, 2.31, 48.53], [9.15, 8.52, 48.32], [6.74, 5.36, 48.18], [6.93, 0.98, 47.48], [2.04, 8.35, 47.37], [4.95, 11.4, 47.25], [10.64, 5.41, 46.99], [2.67, 2.16, 46.95], [5.29, 3.23, 46.96], [8.02, 3.67, 46.36], [8.67, 11.73, 46.09], [4.02, 5.38, 45.62], [4.67, 1.01, 45.34], [7.41, 1.44, 44.74], [10.03, 2.52, 44.76], [2.06, 11.71, 44.71], [7.73, 5.72, 44.46], [10.66, 8.76, 44.33], [5.77, 3.7, 44.22], [5.95, 11.75, 43.53], [3.49, 8.57, 43.31], [3.52, 2.36, 43.18], [1.06, 5.53, 42.97], [1.25, 9.91, 42.27], [7.32, 2.54, 42.17], [10.25, 11.93, 42.04], [4.96, 5.49, 41.78], [7.96, 8.73, 41.75], [10.58, 7.66, 41.75], [2.35, 7.22, 41.15], [2.99, 11.6, 40.88], [9.32, 5.51, 40.4], [9.96, 9.88, 40.14], [1.73, 9.45, 39.53], [4.35, 8.37, 39.53], [7.35, 11.62, 39.5], [2.06, 5.18, 39.25], [4.98, 2.13, 39.12], [0.1, 7.19, 39.02], [0.28, 11.57, 38.32], [8.77, 2.32, 38.1], [8.82, 8.54, 37.97], [6.35, 5.36, 37.76], [6.53, 0.98, 37.07], [1.64, 8.35, 36.95], [4.56, 11.4, 36.83], [10.25, 5.41, 36.57], [2.27, 2.16, 36.54], [4.9, 3.23, 36.54], [7.62, 3.67, 35.94], [8.28, 11.73, 35.67], [3.63, 5.38, 35.2], [4.28, 1.01, 34.92], [7.01, 1.44, 34.33], [9.63, 2.52, 34.34], [1.66, 11.71, 34.29], [7.34, 5.72, 34.04], [10.26, 8.76, 33.91], [5.37, 3.7, 33.8], [5.58, 11.75, 33.11], [3.14, 8.57, 33.0], [3.14, 2.37, 32.75], [0.74, 5.54, 32.58], [0.93, 9.9, 31.91], [6.91, 2.55, 31.73], [9.86, 11.91, 31.61], [4.64, 5.51, 31.4], [7.63, 8.8, 31.23], [10.28, 7.63, 31.34], [2.06, 7.23, 30.78], [2.68, 11.62, 30.53], [9.04, 5.52, 29.92], [9.77, 9.81, 29.74], [1.48, 9.49, 29.16], [4.09, 8.42, 29.22], [1.82, 5.22, 28.86], [10.82, 7.21, 28.56], [10.93, 11.61, 27.93], [8.56, 8.65, 27.53], [1.46, 8.37, 26.65], [10.07, 5.52, 26.23]], "relaxed_positions_A": [[4.4, 3.11, 6.51], [5.2, 0.0, 6.51], [1.28, 12.43, 7.64], [2.83, 3.11, 7.64], [10.94, 3.1, 7.48], [4.13, 12.43, 7.48], [0.99, 2.02, 7.46], [3.12, 1.08, 7.46], [0.99, 4.19, 7.46], [3.12, 5.13, 7.46], [5.02, 12.43, 8.74], [4.58, 3.11, 8.74], [1.77, 12.43, 9.6], [2.35, 3.11, 9.6], [4.12, 3.11, 10.72], [10.95, 0.0, 10.72], [2.74, 12.43, 10.72], [1.38, 3.11, 10.72], [3.69, 5.1, 10.72], [0.42, 4.22, 10.72], [3.69, 1.11, 10.72], [0.42, 2.0, 10.72], [2.33, 3.11, 11.83], [1.78, 0.0, 11.83], [4.52, 3.11, 12.71], [5.07, 0.0, 12.71], [1.37, 0.0, 13.82], [2.74, 3.11, 13.82], [0.0, 3.11, 13.82], [4.11, 0.0, 13.82], [0.96, 2.0, 13.82], [3.15, 1.11, 13.82], [0.96, 4.22, 13.82], [3.15, 5.11, 13.82], [5.07, 0.0, 14.93], [4.52, 3.11, 14.93], [1.78, 0.0, 15.82], [2.33, 3.11, 15.82], [4.11, 3.11, 16.93], [0.0, 0.0, 16.93], [2.74, 0.0, 16.93], [1.37, 3.11, 16.93], [3.7, 5.11, 16.93], [0.41, 4.22, 16.93], [3.7, 1.11, 16.93], [0.41, 2.0, 16.93], [2.33, 3.11, 18.04], [1.78, 0.0, 18.04], [4.52, 3.11, 18.93], [5.07, 0.0, 18.93], [1.39, 0.0, 20.04], [2.73, 3.11, 20.04], [10.96, 3.1, 20.03], [4.12, 0.0, 20.03], [0.95, 1.99, 20.03], [3.17, 1.11, 20.03], [0.95, 4.22, 20.04], [3.16, 5.1, 20.04], [5.09, 0.0, 21.16], [4.51, 3.1, 21.16], [1.85, 0.01, 22.02], [2.27, 3.09, 22.01], [4.04, 3.11, 23.11], [0.08, 0.0, 23.12], [2.72, 12.43, 23.26], [1.39, 3.11, 23.26], [3.75, 5.14, 23.27], [0.39, 4.2, 23.26], [3.74, 1.08, 23.31], [0.37, 2.03, 23.31], [2.46, 3.12, 24.23], [1.72, 6.22, 24.26], [4.4, 9.32, 6.51], [5.2, 6.22, 6.51], [1.28, 6.21, 7.64], [2.83, 9.32, 7.64], [10.94, 9.32, 7.48], [4.13, 6.21, 7.48], [0.99, 8.24, 7.46], [3.12, 7.3, 7.46], [0.99, 10.41, 7.46], [3.12, 11.34, 7.46], [5.02, 6.21, 8.74], [4.58, 9.32, 8.74], [1.77, 6.21, 9.6], [2.35, 9.33, 9.6], [4.12, 9.32, 10.72], [10.95, 6.22, 10.72], [2.74, 6.22, 10.72], [1.38, 9.32, 10.72], [3.69, 11.32, 10.72], [0.42, 10.44, 10.72], [3.69, 7.33, 10.72], [0.42, 8.21, 10.72], [2.33, 9.32, 11.83], [1.78, 6.22, 11.83], [4.52, 9.32, 12.71], [5.07, 6.22, 12.71], [1.37, 6.22, 13.82], [2.74, 9.32, 13.82], [0.0, 9.32, 13.82], [4.11, 6.22, 13.82], [0.96, 8.21, 13.82], [3.15, 7.33, 13.82], [0.96, 10.44, 13.82], [3.15, 11.32, 13.82], [5.07, 6.22, 14.93], [4.52, 9.32, 14.93], [1.78, 6.22, 15.82], [2.33, 9.32, 15.82], [4.11, 9.32, 16.93], [0.0, 6.22, 16.93], [2.74, 6.22, 16.93], [1.37, 9.32, 16.93], [3.7, 11.32, 16.93], [0.41, 10.44, 16.93], [3.7, 7.33, 16.93], [0.41, 8.21, 16.93], [2.33, 9.32, 18.04], [1.78, 6.22, 18.04], [4.52, 9.32, 18.93], [5.07, 6.22, 18.93], [1.37, 6.22, 20.06], [2.73, 9.32, 20.03], [10.96, 9.33, 20.03], [4.11, 6.22, 20.03], [0.95, 8.22, 20.03], [3.16, 7.33, 20.04], [0.95, 10.44, 20.03], [3.17, 11.32, 20.04], [5.09, 6.22, 21.15], [4.51, 9.33, 21.15], [1.83, 6.22, 22.03], [2.27, 9.32, 22.0], [4.06, 9.33, 23.09], [0.09, 6.2, 23.2], [2.74, 6.22, 23.26], [1.4, 9.33, 23.23], [3.75, 11.35, 23.29], [0.38, 10.4, 23.28], [3.76, 7.31, 23.29], [0.39, 8.24, 23.3], [2.48, 9.35, 24.2], [1.66, 12.42, 24.23], [9.88, 3.11, 6.51], [10.68, 0.0, 6.51], [6.77, 12.43, 7.64], [8.31, 3.11, 7.64], [5.46, 3.1, 7.48], [9.61, 12.43, 7.48], [6.47, 2.02, 7.46], [8.61, 1.08, 7.46], [6.47, 4.19, 7.46], [8.6, 5.13, 7.46], [10.5, 12.43, 8.74], [10.06, 3.11, 8.74], [7.25, 12.43, 9.6], [7.83, 3.11, 9.6], [9.61, 3.11, 10.72], [5.47, 0.0, 10.72], [8.22, 12.43, 10.72], [6.86, 3.11, 10.72], [9.17, 5.1, 10.72], [5.91, 4.22, 10.72], [9.17, 1.11, 10.72], [5.91, 2.0, 10.72], [7.81, 3.11, 11.83], [7.26, 0.0, 11.83], [10.01, 3.11, 12.71], [10.55, 0.0, 12.71], [6.85, 0.0, 13.82], [8.22, 3.11, 13.82], [5.48, 3.11, 13.82], [9.59, 0.0, 13.82], [6.44, 2.0, 13.82], [8.64, 1.11, 13.82], [6.44, 4.22, 13.82], [8.64, 5.11, 13.82], [10.55, 0.0, 14.93], [10.01, 3.11, 14.93], [7.26, 0.0, 15.82], [7.81, 3.11, 15.82], [9.59, 3.11, 16.93], [5.48, 0.0, 16.93], [8.22, 0.0, 16.93], [6.85, 3.11, 16.93], [9.18, 5.11, 16.93], [5.89, 4.22, 16.93], [9.18, 1.11, 16.93], [5.89, 2.0, 16.93], [7.81, 3.11, 18.04], [7.26, 0.0, 18.04], [10.01, 3.11, 18.93], [10.55, 0.0, 18.93], [6.87, 0.0, 20.04], [8.21, 3.11, 20.04], [5.48, 3.11, 20.03], [9.6, 12.43, 20.03], [6.43, 1.99, 20.03], [8.65, 1.11, 20.03], [6.43, 4.22, 20.04], [8.65, 5.1, 20.04], [10.58, 0.0, 21.16], [9.98, 3.09, 21.16], [7.33, 12.44, 22.02], [7.75, 3.08, 22.01], [9.52, 3.12, 23.12], [5.56, 0.01, 23.12], [8.21, 12.43, 23.26], [6.88, 3.11, 23.26], [9.2, 5.12, 23.18], [5.86, 4.19, 23.28], [9.22, 1.08, 23.3], [5.85, 2.03, 23.31], [7.94, 3.11, 24.23], [7.15, 6.21, 24.21], [9.88, 9.32, 6.51], [10.68, 6.22, 6.51], [6.77, 6.21, 7.64], [8.31, 9.32, 7.64], [5.46, 9.32, 7.48], [9.61, 6.21, 7.48], [6.47, 8.24, 7.46], [8.61, 7.3, 7.46], [6.47, 10.41, 7.46], [8.6, 11.34, 7.46], [10.5, 6.21, 8.74], [10.06, 9.32, 8.74], [7.25, 6.21, 9.6], [7.83, 9.33, 9.6], [9.61, 9.32, 10.72], [5.47, 6.22, 10.72], [8.22, 6.22, 10.72], [6.86, 9.32, 10.72], [9.17, 11.32, 10.72], [5.91, 10.44, 10.72], [9.17, 7.33, 10.72], [5.91, 8.21, 10.72], [7.81, 9.32, 11.83], [7.26, 6.22, 11.83], [10.01, 9.32, 12.71], [10.55, 6.22, 12.71], [6.85, 6.22, 13.82], [8.22, 9.32, 13.82], [5.48, 9.32, 13.82], [9.59, 6.22, 13.82], [6.44, 8.21, 13.82], [8.64, 7.33, 13.82], [6.44, 10.44, 13.82], [8.64, 11.32, 13.82], [10.55, 6.22, 14.93], [10.01, 9.32, 14.93], [7.26, 6.22, 15.82], [7.81, 9.32, 15.82], [9.59, 9.32, 16.93], [5.48, 6.22, 16.93], [8.22, 6.22, 16.93], [6.85, 9.32, 16.93], [9.18, 11.32, 16.93], [5.89, 10.44, 16.93], [9.18, 7.33, 16.93], [5.89, 8.21, 16.93], [7.81, 9.32, 18.04], [7.26, 6.22, 18.04], [10.01, 9.32, 18.93], [10.55, 6.22, 18.93], [6.87, 6.22, 20.03], [8.21, 9.32, 20.04], [5.49, 9.33, 20.02], [9.61, 6.22, 20.05], [6.43, 8.21, 20.03], [8.65, 7.33, 20.03], [6.43, 10.44, 20.03], [8.65, 11.32, 20.04], [10.58, 6.23, 21.17], [9.99, 9.32, 21.16], [7.31, 6.24, 22.0], [7.76, 9.33, 22.01], [9.53, 9.31, 23.12], [5.57, 6.22, 23.11], [8.21, 6.22, 23.22], [6.88, 9.33, 23.26], [9.23, 11.35, 23.3], [5.86, 10.41, 23.29], [9.22, 7.3, 23.27], [5.87, 8.25, 23.3], [7.95, 9.33, 24.23], [7.14, 12.43, 24.23], [2.28, 11.7, 54.92], [10.91, 8.74, 54.74], [3.8, 8.5, 53.72], [1.42, 5.52, 53.37], [1.51, 9.93, 52.71], [10.49, 11.89, 52.42], [8.22, 8.7, 52.12], [10.84, 7.64, 52.16], [2.53, 7.33, 51.53], [3.26, 11.6, 51.28], [9.63, 5.49, 50.79], [10.24, 9.87, 50.52], [2.02, 9.49, 49.93], [4.66, 8.32, 50.01], [7.66, 11.59, 49.89], [2.44, 5.21, 49.69], [5.38, 2.13, 49.56], [0.4, 7.21, 49.39], [0.56, 11.56, 48.68], [9.15, 2.3, 48.53], [9.14, 8.52, 48.32], [6.73, 5.35, 48.18], [6.91, 0.97, 47.48], [2.02, 8.34, 47.37], [4.94, 11.39, 47.25], [10.63, 5.4, 46.99], [2.65, 2.16, 46.95], [5.27, 3.22, 46.96], [8.0, 3.66, 46.36], [8.66, 11.72, 46.09], [4.01, 5.37, 45.61], [4.66, 1.0, 45.34], [7.39, 1.43, 44.74], [10.01, 2.51, 44.76], [2.04, 11.7, 44.71], [7.72, 5.71, 44.46], [10.64, 8.76, 44.33], [5.75, 3.69, 44.22], [5.94, 11.74, 43.53], [3.47, 8.57, 43.31], [3.51, 2.35, 43.18], [1.04, 5.53, 42.97], [1.23, 9.9, 42.27], [7.3, 2.53, 42.17], [10.23, 11.92, 42.04], [4.94, 5.48, 41.78], [7.94, 8.72, 41.75], [10.56, 7.65, 41.75], [2.33, 7.21, 41.15], [2.97, 11.59, 40.88], [9.3, 5.5, 40.4], [9.95, 9.87, 40.14], [1.71, 9.44, 39.53], [4.33, 8.36, 39.53], [7.33, 11.61, 39.5], [2.05, 5.17, 39.25], [4.96, 2.12, 39.12], [0.08, 7.19, 39.01], [0.26, 11.56, 38.32], [8.76, 2.31, 38.1], [8.81, 8.53, 37.97], [6.33, 5.35, 37.76], [6.51, 0.97, 37.06], [1.63, 8.34, 36.95], [4.54, 11.39, 36.83], [10.23, 5.4, 36.57], [2.26, 2.16, 36.53], [4.88, 3.22, 36.54], [7.61, 3.66, 35.94], [8.26, 11.72, 35.67], [3.61, 5.37, 35.2], [4.26, 1.0, 34.92], [7.0, 1.43, 34.33], [9.62, 2.51, 34.34], [1.64, 11.7, 34.29], [7.32, 5.71, 34.04], [10.25, 8.76, 33.91], [5.36, 3.69, 33.8], [5.57, 11.75, 33.11], [3.12, 8.58, 32.98], [3.13, 2.36, 32.76], [0.73, 5.53, 32.57], [0.9, 9.87, 31.87], [6.89, 2.54, 31.73], [9.86, 11.9, 31.59], [4.61, 5.5, 31.41], [7.63, 8.77, 31.23], [10.23, 7.59, 31.36], [2.03, 7.26, 30.77], [2.66, 11.63, 30.54], [9.01, 5.51, 29.9], [9.79, 9.79, 29.74], [1.51, 9.52, 29.12], [4.1, 8.42, 29.2], [1.82, 5.25, 28.85], [10.83, 7.25, 28.59], [10.94, 11.6, 27.91], [8.56, 8.67, 27.52], [1.43, 8.38, 26.62], [10.07, 5.53, 26.24]], "largest_force_eV_per_A": 0.069}, "notes_on_the_results": {"warnings": ["Ta₃I₇'s bare levels, and so the dipole, are those of its partly filled plane, and may be far from a real surface's. So may the line-up, where the crystals hardly bond.", "In the joined cell, through much of the slab of Ta₃I₇, some distances between neighbours have changed by about 0.3 Å beyond any strain, so it may no longer have the structure that is named."]}, "run_times": ["structure search with the learned potential PET-MAD and D3 (388 atoms): 1,414 s on 16 vCPUs (Intel Xeon).", "r²SCAN+rVV10 potentials and edges of a bulk crystal in our DFT code, 2 runs (12 to 40 atoms): 6 to 30 s each on 16 vCPUs (AMD EPYC, Intel Xeon).", "HSE06 band edges of a bulk crystal in our DFT code (12 atoms): 11 s on 16 vCPUs (AMD EPYC).", "HSE06 band edges of a bulk crystal in our DFT code (40 atoms): 36 s on 60 vCPUs (AMD EPYC).", "r²SCAN+rVV10 relaxation of a slab in our DFT code, 2 runs (388 atoms): 1,170 to 1,439 s each on 60 vCPUs (Intel Xeon).", "r²SCAN+rVV10 single point of a slab in our DFT code, 2 runs (388 atoms): 305 to 317 s each on 60 vCPUs (Intel Xeon).", "r²SCAN+rVV10 relaxation of a slab in our DFT code, 3 runs (100 to 288 atoms): 408 to 638 s each on 16 vCPUs (Intel Xeon).", "r²SCAN+rVV10 single point of a slab in our DFT code, 3 runs (100 to 288 atoms): 128 to 220 s each on 16 vCPUs (Intel Xeon)."]}